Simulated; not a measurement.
{"formula": "Ba3HfRu2O9", "space_group": "P6_3/mmc", "property": "Bader charges", "method": {"name": "r²SCAN, with Bader's analysis of the density", "program": "our DFT code", "known_error": "In our tests on over 100 crystals, our DFT code's and VASP's mean charges of an element differed by 0.01 e in the median, and by about 0.3 e at most, in perchlorates, where our DFT code's match a calculation with all the electrons."}, "notes": ["Sites are numbered by element in the order of the structure's list, and are given only where an element's atoms differ by 0.05 e or more.", "A Bader charge is not an oxidation state: in a salt it's usually smaller, and in an alloy it also counts how the atoms share the space.", "Our own script averages the atoms' charges, and gives any maximum of the density on a bond between two like atoms of a non-metal or metalloid to those atoms.", "Electrons between the atoms, as in an electride, count as an atom's unless the density has a maximum there.", "The values leave out spin–orbit coupling.", "The remaining notes are on the crystal's structure and ground state.", "Without a U, r²SCAN can turn an insulating oxide or halide with moments into a metal.", "The magnetic orders were compared without spin–orbit coupling, which is strong on Ru, and can change which is lowest.", "r²SCAN can give a metal moments that are too large, or that the real one lacks, and can choose the wrong order."], "structure": {"cell": {"a": 5.791, "c": 14.282}, "sites": [["Ba", "2b", 0, 0, 0.25], ["Ba", "4f", "1/3", "2/3", 0.0912], ["Hf", "2a", 0, 0, 0], ["Ru", "4f", "1/3", "2/3", 0.6634], ["O", "6h", 0.5111, 0.0222, 0.25], ["O", "12k", 0.1695, 0.339, 0.5828]], "relaxed_in": "r²SCAN", "starting_structure": "a guess, made by putting other elements into another crystal's structure, and relaxing or resizing it with learned potentials"}, "values": {"mean_charges_e": {"Ba": 1.61, "Hf": 2.64, "Ru": 1.74, "O": -1.22}, "charges_of_unlike_sites_e": {"O1": -1.08, "O2": -1.28}, "mean_basin_volumes_Å3": {"Ba": 21.8, "Hf": 9.7, "Ru": 10.3, "O": 12.4}}, "ground_state": {"method": "r²SCAN", "program": "our DFT code", "energy_above_hull_meV_per_atom": 8, "magnetic_order": "antiferromagnetic"}, "notes_on_the_results": {"notes": ["The remaining notes are on the crystal's structure and ground state.", "Spin–orbit coupling takes the ground state's density of states at the Fermi level from 0.14 to 0.19 per eV per atom."]}, "run_times": {"this_property": ["Our DFT code, r²SCAN single point with Bader charges (60 atoms, 120 k-points, spin-polarised): 5.1 min on 16 vCPUs (AMD EPYC)."]}}